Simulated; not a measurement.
{"formula": "SrSc2Ni3", "space_group": "P4/mmm", "property": "plasma frequency and Fermi velocity", "method": {"name": "r²SCAN", "program": "The DFT code and BoltzTraP2 26.3.1", "known_error": "In our tests on 28 metals, its plasma frequencies missed the measured ones by 13% in the median and were mostly too high, most of all in the magnets Fe and FeSn, at 1.7 and 2.6 times the measured."}, "notes": ["BoltzTraP2 interpolated the bands from 192 irreducible k-points. The sums over the Fermi surface are at 300 K, without spin–orbit coupling. The plasma frequency is Drude's, unscreened. All electrons are taken to have one mean free path λ, which isn't calculated. Correlations that make electrons heavier are left out."], "structure": {"cell": {"a": 3.262, "c": 10.086}, "sites": [["Sr", "1a", 0, 0, 0], ["Sc", "2g", 0, 0, 0.3467], ["Ni", "1d", 0.5, 0.5, 0.5], ["Ni", "2h", 0.5, 0.5, 0.2222]], "relaxed_in": "r²SCAN", "starting_structure": "a guess, made by putting other elements into a known structure and scaling its cell"}, "values": {"plasma_frequency_eV": 5.08, "rms_fermi_velocity_1e5_m_per_s": 5.22, "resistivity_times_mean_free_path_1e-16_ohm_m2": 10.4, "lowest_plasma_frequency_eV": 4.11, "highest_plasma_frequency_eV": 5.5, "resistivity_times_mean_free_path_along_best_axis_1e-16_ohm_m2": 9.27, "resistivity_times_mean_free_path_along_worst_axis_1e-16_ohm_m2": 13.7}, "ground_state": {"method": "r²SCAN", "program": "dft", "energy_above_hull_meV_per_atom": 179, "magnetic_order": "none"}, "notes_on_the_results": {"notes": ["The plasma frequency is 5.50 eV in the ab plane and 4.11 along c, with a root mean square of 5.08. On their own k-mesh, these sums have 0.65 states per eV and atom at the Fermi level.", "The resistivity times λ is 9.27 × 10⁻¹⁶ Ω m² in the ab plane and 13.7 along c, with a harmonic mean of 10.4."]}, "run_times": {"this_property": ["r²SCAN single point with band energies, 3 runs (6 atoms, 392 k-points): from 14 s (bands at 84 k-points) to 36 s (bands at 320 k-points) on 4 vCPUs (AMD EPYC), summing to 69 s.", "BoltzTraP2, band interpolation and Boltzmann transport, 2 runs (6 atoms): 6 s (6 bands, 84 irreducible k-points) and 7 s (7 bands, 192 irreducible k-points) on 4 vCPUs (AMD EPYC).", "Together these used 5.5 vCPU-minutes."]}}